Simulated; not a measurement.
{"film": "amorphous In–Ga–Zn oxide (In:Ga:Zn = 1:3:6)", "defect": "an oxygen vacancy", "series": "Oxygen vacancies in amorphous In–Ga–Zn oxide (In:Ga:Zn = 1:3:6), from site to site", "method": "Plane-wave PAW DFT in our DFT code, at the one k-point (¼, ¼, ¼) and at the film's own fixed lattice. r²SCAN found the structures, with the middle of a smooth cutoff at 330 eV in the searches and then at 540 eV. HSE06, DD-PBE0 and HISS are single points at those structures, at 510 eV. DD-PBE0 has 1/ε∞ = 0.288 of exact exchange, by the film's calculated ε∞, and HISS is a double range-separated hybrid. An even number of electrons was relaxed without spin, and then tested for a lower magnetic state in r²SCAN, but in the hybrids only at saddles with a narrow gap. \"HSE06, relaxed\" is no single point, but has each structure converged again in HSE06. At each charge DFT relaxed starting structures about the site, and for a full shell that stayed there a learned potential proposed more. The lowest form at the site was taken, which needn't be the lowest in the cell. Where hops were searched, it then settled, step by step, into any lower minimum that it reaches with its electrons kept, either over less than 0.2 eV or, if that minimum is no hop away, by a way no higher than its lowest hop. Values are for the settled form unless they say otherwise. A vacancy lies at that O site of the perfect film which is left over when all O are matched to those by the least movement, so it can move while trapped electrons stay on some of the same metals. An ionised one often settles at another site, and its main level then includes that move. Annealing, which wasn't done, would let an ionised one find lower sites and the glass close up further about it, and so raise its levels. A hop moves an O or H by over 1.5 Å to another site, or changes what an H is bonded to. It keeps any trapped electrons at every minimum and saddle on its way, and in r²SCAN has a barrier back of at least 0.15 eV. Its barrier is r²SCAN's highest saddle over the start, with no zero-point energy or correction for images. Where it has several, those within 0.1 eV of that one were tested too, and some lower ones, as where its prefactor is large. Its rate adds the waiting time over any of them that lengthens the wait by a quarter or more in some method. An untested one may still be the slowest. A rate is along that one way, and counts no time in any minimum but the start. A hop's end may fall further. A single hop may be undone, so these aren't the activation energies of diffusion. Climbing-image nudged elastic bands (NEBs) ran towards the likeliest neighbouring minima. A saddle was sought at each hump, and any that converged was relaxed down both sides, until saddles, or NEBs with no hump, joined the two ends, or a few rounds had run. The lowest hops found are given, with each sort of end in turn. Rates are from harmonic transition-state theory with quantum modes and no thermal expansion, times Skodje and Truhlar's tunnelling factor for a parabolic barrier. A prefactor is one saddle's rate divided by exp(−barrier/kT), so it includes the zero-point energy, which the barrier leaves out. Every method's rate has r²SCAN's prefactor, in which any other mode within 15 cm⁻¹ of zero counts as 15. The modes are the whole cell's, at the lower cutoff. Structures and charges are r²SCAN's. In, Ga and Zn count as bonded to O within 2.65, 2.35 and 2.5 Å, and to H within 2.45, 2.2 and 2.25. A bond to O is broken or made if it passes that by 0.15 Å on both sides. Coordinates are in Å from the O, the vacant site, the H or the middle of two H.", "film's_making": "The film is modelled by 8 cubic, periodic and stoichiometric cells of 154 atoms, with no surface and no hydrogen of their own. A learned potential cooled each from a melt, at 10 K/ps from 1,900 to 700 K, at no pressure. r²SCAN relaxed the cells to zero pressure, though a cube keeps a shear stress of about 1 GPa, and aged them: it put a vacancy (neutral, and +2) or a proton at each O, or a hydride beside each metal atom, relaxed, undid that and relaxed again, and kept any form that was over 0.04 eV lower with no O–O or metal–metal bond. A wider search can still find lower ones. A sputtered or ALD film isn't made so, and its structure may differ.", "known_errors": "At 34 sites r²SCAN's search was repeated with twice the effort and another seed. Of their 50 lowest barriers, 37 stayed within 0.05 eV. The rest moved by a median of 24%, and three several-fold, mostly as the defect began in another form. At the full cutoff and with opposite finite differences, 12 hops' r²SCAN prefactors moved by 0.08 of a decade (root mean square; 20%), but the harmonic approximation itself wasn't tested. Converged again in cells eight times as large, in r²SCAN at the lower cutoff, 61 barriers moved by 0.10 eV (root mean square; 12% of their mean), and most where the defect rearranges the film widely. Nine more had saddles whose filled level lay over r²SCAN's conduction edge or within 0.3 eV of it, and at least four of those ionised. Even with their electrons kept at the defect, the nine fell by 25% on average (17% in HSE06 at those structures), and two by over 75%. At the same structures, 31 r²SCAN barriers differed in VASP by 0.05 eV (root mean square; 6%). Against the RPA at the same structures, 36 barriers of defects with H were on average 12% lower in r²SCAN, and 7 to 8% in HSE06 and DD-PBE0, while HISS's scattered by 12%. For 24 of bare vacancies, the root mean square difference was 5% in HSE06 and DD-PBE0, 10% in r²SCAN and 14% in HISS. ", "lab_check": "We found no measured barrier or rate that is known to be this defect's, so these values are unchecked. Models of films' anneals and transistors' drift that were built on like calculations have missed their tests against measurements.", "cell": {"atoms": "In7 Ga21 Zn42 O84", "side_Å": 12.53, "film's_density_g/cm³": 5.44}, "site": "cell 1, site 88 (Ga2Zn), an O that was chosen at random, apart from its cell's others", "charges": [{"charge": "+2", "start": {"vacant_O_site_in_the_perfect_film,_which_isn't_the_chosen_one": {"its_metals_(and_how_many_O_each_has)": "Zn at 1.83 Å (3 O), Ga at 1.84 Å (5 O), Zn at 1.96 Å (4 O)", "Bader_charge_e": -1.27, "electron's_potential_energy_over_the_mean_at_O_eV": 0.22}}, "search": "18 relaxations at neighbouring places, 62 NEBs and 65 saddles", "hops": [{"hop": "the vacancy moves", "saddles_on_the_way": 2, "at_the_highest": "a rearrangement on the way", "film's_change": {"furthest_move": "Zn by 2.28 Å", "move_over_0.5_Å": "2 Zn and 3 O", "bonds_broken": "1 Ga–O and 4 Zn–O", "bonds_made": "1 Ga–O and 3 Zn–O"}, "saddle": {"its_unstable_mode_moves_most": "O", "moving_O's_metals": "Ga at 1.81 Å (4 O), Zn at 1.88 Å (3 O)", "atoms_within_3.5_Å_of_the_moving_O_xyz": "O 0.00 0.00 0.00; Ga 0.94 1.19 -0.99; Zn 0.21 -1.75 -0.64; Zn -2.04 0.79 -1.73; Ga 1.12 -0.09 2.59; O -0.26 1.70 -2.44; O 2.59 0.51 -1.45; O 0.69 -3.00 0.66; O 1.42 2.81 -0.29; O -0.56 0.18 3.17", "imaginary_wavenumber_cm⁻¹": 149}, "end": {"metals_about_the_emptied_site": "Ga2Zn"}, "end_over_the_start_eV": {"r²SCAN": 0.65, "HSE06": 0.64, "DD-PBE0": 0.63, "HISS": 0.58, "HSE06, relaxed": 0.64}, "barrier_eV": {"r²SCAN": 1.11, "HSE06": 1.15, "DD-PBE0": 1.18, "HISS": 1.24, "HSE06, relaxed": 1.16}, "barrier's_range_across_methods": {"eV": 0.13, "percent_of_their_mean": 11}, "zero-point_change_eV": 0.01, "rates": {"100 °C": {"prefactor_THz": 0.52, "log10_of_the_rate_per_second": {"r²SCAN": -3.2, "HSE06": -3.9, "DD-PBE0": -4.2, "HISS": -5.0, "HSE06, relaxed": -3.9}, "range_in_decades": 1.7}, "250 °C": {"prefactor_THz": 0.55, "log10_of_the_rate_per_second": {"r²SCAN": 1.1, "HSE06": 0.6, "DD-PBE0": 0.4, "HISS": -0.2, "HSE06, relaxed": 0.6}, "range_in_decades": 1.2}, "400 °C": {"prefactor_THz": 0.56, "log10_of_the_rate_per_second": {"r²SCAN": 3.5, "HSE06": 3.1, "DD-PBE0": 2.9, "HISS": 2.5, "HSE06, relaxed": 3.1}, "range_in_decades": 1.0}}}, {"hop": "the vacancy moves", "saddles_on_the_way": 5, "at_the_highest": "a rearrangement on the way", "film's_change": {"furthest_move": "Zn by 3.71 Å", "move_over_0.5_Å": "5 Zn, 6 O and 1 Ga", "bonds_broken": "1 Ga–O and 9 Zn–O", "bonds_made": "2 Ga–O and 7 Zn–O"}, "saddle": {"its_unstable_mode_moves_most": "Ga", "moving_O's_metals": "Zn at 1.79 Å (3 O), Zn at 1.97 Å (4 O)", "atoms_within_3.5_Å_of_the_moving_O_xyz": "O 0.00 0.00 0.00; Zn -0.78 -0.22 -1.60; Zn -0.96 -1.54 0.78; Ga 0.90 2.38 -0.67; O 0.82 2.63 1.14; Ga 1.17 1.57 2.57; O -2.58 -1.06 1.78; O -0.20 -1.64 -2.91; O 2.52 1.88 -1.36; O -1.69 -2.98 -0.40; O -0.44 2.85 -1.90"}, "end": {"metals_about_the_emptied_site": "Zn3"}, "end_over_the_start_eV": {"r²SCAN": 0.82, "HSE06": 0.83, "DD-PBE0": 0.82, "HISS": 0.85, "HSE06, relaxed": 0.83}, "barrier_eV": {"r²SCAN": 1.11, "HSE06": 1.16, "DD-PBE0": 1.17, "HISS": 1.27, "HSE06, relaxed": 1.16}, "barrier's_range_across_methods": {"eV": 0.15, "percent_of_their_mean": 13}, "notes": ["It has no rates, as the start or the saddle has another imaginary mode, or the saddle none."]}, {"hop": "the vacancy moves", "saddles_on_the_way": 3, "at_the_highest": "a rearrangement on the way", "film's_change": {"furthest_move": "Zn by 2.54 Å", "move_over_0.5_Å": "3 Zn, 6 O and 1 Ga", "bonds_broken": "1 Ga–O and 7 Zn–O", "bonds_made": "3 Ga–O and 4 Zn–O"}, "saddle": {"its_unstable_mode_moves_most": "O", "moving_O's_metals": "Ga at 1.87 Å (4 O), Zn at 1.90 Å (3 O), Ga at 2.23 Å (4 O), Zn at 2.40 Å (4 O)", "atoms_within_3.5_Å_of_the_moving_O_xyz": "O 0.00 0.00 0.00; Ga 1.28 1.30 -0.43; Zn 0.23 -1.73 -0.76; Ga 0.91 -0.18 2.03; Zn -1.73 0.83 -1.45; O 1.70 1.40 1.52; O 0.80 -2.66 0.77; O -0.12 1.77 -2.28; O 2.77 0.66 -1.27; O -0.53 0.17 3.12", "imaginary_wavenumber_cm⁻¹": 99}, "end": {"metals_about_the_emptied_site": "GaZn3"}, "end_over_the_start_eV": {"r²SCAN": 1.25, "HSE06": 1.37, "DD-PBE0": 1.42, "HISS": 1.57, "HSE06, relaxed": 1.36}, "barrier_eV": {"r²SCAN": 1.54, "HSE06": 1.66, "DD-PBE0": 1.72, "HISS": 1.92, "HSE06, relaxed": 1.66}, "barrier's_range_across_methods": {"eV": 0.39, "percent_of_their_mean": 23}, "zero-point_change_eV": -0.03, "rates": {"100 °C": {"prefactor_THz": 7.3, "log10_of_the_rate_per_second": {"r²SCAN": -7.9, "HSE06": -9.6, "DD-PBE0": -10.4, "HISS": -13.1, "HSE06, relaxed": -9.6}, "range_in_decades": 5.2}, "250 °C": {"prefactor_THz": 6.3, "log10_of_the_rate_per_second": {"r²SCAN": -2.0, "HSE06": -3.2, "DD-PBE0": -3.8, "HISS": -5.7, "HSE06, relaxed": -3.2}, "range_in_decades": 3.7}, "400 °C": {"prefactor_THz": 5.8, "log10_of_the_rate_per_second": {"r²SCAN": 1.2, "HSE06": 0.3, "DD-PBE0": -0.1, "HISS": -1.6, "HSE06, relaxed": 0.3}, "range_in_decades": 2.9}}}], "notes": ["The search also has a saddle that r²SCAN converged from a structure to which HSE06 had carried a higher one."]}, {"charge": "0", "start": {"vacant_O_site_in_the_perfect_film": {"its_metals_(and_how_many_O_each_has)": "Ga at 1.82 Å (4 O), Ga at 1.90 Å (5 O), Zn at 2.02 Å (5 O)", "Bader_charge_e": -1.33, "electron's_potential_energy_over_the_mean_at_O_eV": 0.18}, "trapped_electrons": {"in_a_bond_whose_level_is_mixed_with_r²SCAN's_highest_valence_state,_or_lies_under_it": "Ga with 3 O (and gains 0.61 e), Ga with 3 O (and gains 0.64 e)", "closest_of_those_metals": "Ga–Ga at 2.50 Å, against 3.48 in the perfect film"}}, "search": "12 relaxations at neighbouring places, 13 NEBs and 14 saddles", "ionising": "It can give electrons to the conduction band. In r²SCAN the lowest such way found has its top 0.76 eV over the start. That is only an upper bound, and has no rate, since the band lies well over its true edge at this k-point. That way is lower than any hop that was found at this charge, so in r²SCAN it would probably ionise first.", "hops": [{"hop": "the vacancy moves", "saddles_on_the_way": 2, "film's_change": {"furthest_move": "O by 2.26 Å", "move_over_0.5_Å": "2 O, 1 Zn and 1 Ga", "bonds_broken": "1 Ga–O and 1 Zn–O", "bonds_made": "1 Ga–O"}, "saddle": {"its_unstable_mode_moves_most": "O", "moving_O's_metals": "Ga at 1.88 Å (4 O), Zn at 2.23 Å (4 O), Zn at 2.24 Å (4 O)", "atoms_within_3.5_Å_of_the_moving_O_xyz": "O 0.00 0.00 0.00; Ga -1.32 1.21 -0.57; Zn 2.16 0.54 -0.11; Zn -1.56 -1.57 -0.31; Ga 0.66 -0.42 -2.38; Ga -0.55 -0.13 2.48; O -2.67 0.01 -0.24; O -0.62 2.79 0.07; O 2.56 -1.20 0.55; O 0.92 -2.22 -1.88; O 2.19 2.25 0.86; O -1.25 -2.95 0.90; Ga 1.18 3.23 -0.33", "imaginary_wavenumber_cm⁻¹": 340}, "end": {"trapped_electrons": {"in_a_bond_whose_level_is_mixed_with_r²SCAN's_highest_valence_state,_or_lies_under_it": "Ga with 4 O (and gains 0.48 e), Ga with 3 O (and gains 0.73 e)", "closest_of_those_metals": "Ga–Ga at 2.54 Å, against 3.18 in the perfect film"}, "metals_about_the_emptied_site": "Ga2Zn"}, "end_over_the_start_eV": {"r²SCAN": 1.0, "HSE06": 1.0, "DD-PBE0": 1.02, "HISS": 1.07, "HSE06, relaxed": 0.99}, "barrier_eV": {"r²SCAN": 2.54, "HSE06": 2.85, "DD-PBE0": 3.09, "HISS": 3.59, "HSE06, relaxed": 2.84}, "barrier's_range_across_methods": {"eV": 1.05, "percent_of_their_mean": 35}, "zero-point_change_eV": -0.13, "rates": {"100 °C": {"prefactor_THz": 5700.0, "log10_of_the_rate_per_second": {"DD-PBE0": -26.0}}, "250 °C": {"prefactor_THz": 3600.0, "log10_of_the_rate_per_second": {"DD-PBE0": -14.2}}, "400 °C": {"prefactor_THz": 3000.0, "log10_of_the_rate_per_second": {"DD-PBE0": -7.7}}}, "notes": ["At the saddle, in r²SCAN, HSE06, HISS and relaxed HSE06, the highest filled level lies over the conduction edge or within 0.3 eV of it, so in a larger cell the band may take its electrons.", "Its prefactor is unusually large, as the modes are much softer at the saddle. The harmonic rate may be too high, or another of its saddles may limit it."]}]}], "note_on_the_runs": "A run of rough relaxations has up to four, with the time of all and the steps of the longest.", "run_times": ["rough r²SCAN relaxations of a search, in our DFT code, 9 runs (153 atoms): 161 to 301 s each on 8 vCPUs (AMD EPYC).", "rough r²SCAN bands, with their saddles and descents, in our DFT code, 75 runs (153 atoms): 81 to 1,272 s each on 8 vCPUs (AMD EPYC, Intel Xeon).", "r²SCAN saddle search and single point, in our DFT code, 5 runs (153 atoms): 169 to 366 s each on 8 vCPUs (AMD EPYC, Intel Xeon).", "HSE06 saddle search and single point, in our DFT code, 5 runs (153 atoms): 22 to 69 s each on one H100.", "a rough r²SCAN saddle and its descents, in our DFT code (153 atoms): 1,396 s on 4 vCPUs (Intel Xeon).", "single points in HSE06, DD-PBE0, HISS, with the search for lower states, in our DFT code, 8 runs (153 atoms): 36 to 130 s each on one H100.", "r²SCAN relaxation and single point, in our DFT code, 5 runs (153 atoms): 140 to 600 s each on 8 vCPUs (AMD EPYC, Intel Xeon).", "HSE06 relaxation and single point, in our DFT code, 4 runs (153 atoms): 22 to 29 s each on one H100.", "the whole cell's rough r²SCAN force constants, by finite differences, in our DFT code, 6 runs (153 atoms): 140 to 180 s each on one H100."]}